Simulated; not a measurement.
{"material": "C2/c Y₂MoO₆(100) on P4/nmm SrTiN₂(001)", "family": "junctions of semiconductors and insulators", "design": {"substrate": "SrTiN2", "film": "Y2MoO6", "fit": 1}, "method": "One abrupt interface between two stoichiometric slabs in vacuum, at 0 K, with the film strained to the substrate. Indices are on the axes of each space group's standard setting. Each crystal was relaxed beforehand in r²SCAN+rVV10 in VASP. The learned potential PET-MAD ranked its faces and endings, and with D3 chose the arrangement, and but for magnetic metals and some other magnets set the film's thinning and inner displacements and each slab's far face, which DFT holds as they are. r²SCAN+rVV10 in our DFT code (PAW, 480 eV, dipole correction) relaxed up to 6 Å on each side of the interface, and the same atoms of each slab alone, for up to three pairs of endings. The values are those of the pair with the highest work of separation less the cost of its two cuts, which is the potential's less what the bare slabs gain in DFT. Band edges are those of the unstrained bulk crystals in HSE06, plus any spin–orbit shift from r²SCAN in VASP, lined up by the atoms' potentials in each slab's middle, and followed to the interface along any field there.", "check_against_measurements": {"summary": "The valence offsets were compared with published measurements on 103 pairs, whatever face was measured, and the conduction offsets on 40, many of them derived from measured gaps. They were 0.91 and 0.93 eV off (root mean square). Half of the valence offsets were within 0.38 eV, but 19 missed by over 1 eV, and the worst by 3.9 eV. Sorted afterwards, those with a face that is said to be made neutral by a partly filled plane, or with a warning of a field, did no better than predicting no change, and those with a gap of over 6 eV were about 1.2 eV off. The work and the dipole are unchecked. About a fifth of the library was added after this comparison: most of its magnets, ordered alloys and semimetals, every crystal of over 24 atoms, and those with Pr, Nd or a noble gas.", "properties": {"valence offset": {"bar": "missed, with a mean error in a change of 0.92 eV, against a bar of 0.35 and 1.76 for predicting no change", "least_change_taken_as_resolved": "0.95 eV"}, "conduction offset": {"bar": "missed, with a mean error in a change of 0.70 eV, against a bar of 0.35 and 1.42 for predicting no change", "least_change_taken_as_resolved": "0.95 eV"}}}, "warnings": ["Only those faces of Y₂MoO₆ that have small cells were tried, so it may have one of lower energy.", "Nothing tests how far the two crystals would react in time, or whether this interface could be grown. Other faces, endings or oxygen contents can give very different values."], "substrate": {"formula": "SrTiN2", "space_group": "P4/nmm", "lattice_lengths_A": [3.877, 3.877, 7.692], "face": "(001)", "cells_in_the_ending": 1, "outer_planes_before_relaxing": "SrN, Ti at 1.9 Å, N₂ at 2.6 Å", "on_the_relaxed_bare_face": "each element's outermost atom lies at a depth of 0.0 Å for Sr, 0.1 Å for N and 1.9 Å for Ti", "hse06_gap_eV": 1.92, "r2scan_rvv10_gap_without_spin_orbit_coupling_eV": 1.15, "spin_orbit_coupling_included": true, "bare_ionisation_energy_eV": 3.2, "bare_electron_affinity_eV": 1.29}, "film": {"formula": "Y2MoO6", "space_group": "C2/c", "lattice_lengths_A": [16.307, 10.98, 5.335], "face": "(100)", "cells_in_the_ending": 1, "outer_planes_before_relaxing": "O₄, Y₂Mo₂ at 1.1 Å, O₄ at 2.1 Å, O₄ at 2.5 Å", "on_the_relaxed_bare_face": "each element's outermost atom lies at a depth of 0.0 Å for O, 1.1 Å for Mo and 1.3 Å for Y", "note": "The lattice lengths are the unstrained crystal's, and the bare levels the strained film's.", "hse06_gap_eV": 3.33, "r2scan_rvv10_gap_without_spin_orbit_coupling_eV": 2.3, "spin_orbit_coupling_included": true, "bare_ionisation_energy_eV": 7.07, "bare_electron_affinity_eV": 3.74}, "fit": "1 cell of Y₂MoO₆(100) on 4 of SrTiN₂(001), with [001] along [110], in 60.1 Å² and 204 atoms; the film is strained by +2.8% and −0.1% in the plane and −0.8% along its normal", "values": {"valence_offset_eV": -2.46, "conduction_offset_eV": -1.05, "work_of_separation_J_per_m2": 1.1, "shortest_distance_across_A": 2.54, "interface_dipole_eV": 1.4, "alignment": "staggered (type II), with the lower conduction edge in Y₂MoO₆ and the higher valence edge in SrTiN₂"}, "standard_errors": {}, "definitions": {"valence_offset_eV": "The film's valence edge less the substrate's.", "conduction_offset_eV": "The film's conduction edge less the substrate's.", "work_of_separation_J_per_m2": "The energy to part the interface into two relaxed slabs, with the film still strained.", "shortest_distance_across_A": "The shortest distance between an atom of the substrate and one of the film.", "interface_dipole_eV": "How far joining raises the film's levels against the substrate's, from where a common vacuum level puts them."}, "search": ["the learned potential PET-MAD, with D3's dispersion, relaxed 32 placings, and has a work of separation of 1.31 J/m² for this one", "SrTiN₂ ends, before relaxing and in one cell of its face, in SrN, Ti at 1.9 Å, N₂ at 2.6 Å", "Y₂MoO₆ ends, before relaxing and in one cell of its face, in O₄, Y₂Mo₂ at 1.1 Å, O₄ at 2.1 Å, O₄ at 2.5 Å"], "other_endings": [], "bonding": "shortest distance across 2.54 Å (O–Sr, the film's atom first); contacts within 1.17 times their covalent radii and 0.7 Å of both atoms' shortest: O–Sr 10.0 per nm² at 2.54–2.65 Å, Y–N 3.3 per nm² at 2.59–2.60 Å", "structure": {"cell_A": [[3.877, 3.877, 0.0], [-7.754, 7.754, 0.0], [0.0, 0.0, 60.48]], "symbols": "Sr N Ti N N Ti N Sr Sr N Ti N N Ti N Sr Sr N Ti N N Ti N Sr Sr N Ti N N Ti N Sr Sr N Ti N N Ti N Sr Sr N Ti N N Ti N Sr Sr N Ti N N Ti N Sr Sr N Ti N N Ti N Sr Sr N Ti N N Ti N Sr Sr N Ti N N Ti N Sr Sr N Ti N N Ti N Sr Sr N Ti N N Ti N Sr O O O O Y Y Mo Mo O O O O O O O O Y Y Y Y O O O O O O O O Mo Mo Y Y O O O O O O O O Y Y Mo Mo O O O O O O O O Y Y Y Y O O O O O O O O Mo Mo Y Y O O O O O O O O Y Y Mo Mo O O O O O O O O Y Y Y Y O O O O O O O O Mo Mo Y Y O O O O", "substrate_atoms": 96, "positions_from_the_learned_potential_A": [[-3.87, 5.82, 7.72], [-1.93, 3.88, 7.87], [-1.94, 3.88, 9.69], [-0.0, 7.76, 10.35], [-1.94, 5.82, 10.35], [-3.88, 5.82, 11.01], [-3.88, 5.82, 12.83], [-1.94, 3.88, 12.94], [-3.88, 5.82, 15.43], [-1.94, 3.88, 15.54], [-1.94, 3.88, 17.37], [-3.88, 3.88, 18.03], [-1.94, 5.82, 18.03], [-3.88, 5.82, 18.7], [-3.88, 5.82, 20.53], [-1.94, 3.88, 20.63], [-3.88, 5.82, 23.12], [-1.94, 3.88, 23.23], [-1.91, 3.89, 25.05], [-3.85, 3.92, 25.54], [-1.9, 5.85, 25.54], [-3.84, 5.85, 26.25], [-3.73, 5.89, 27.98], [-2.02, 4.01, 28.51], [-3.87, 9.7, 7.72], [-1.93, 7.75, 7.87], [-1.94, 7.76, 9.69], [-3.88, 7.76, 10.35], [-1.94, 9.7, 10.35], [-3.88, 9.69, 11.01], [-3.88, 9.69, 12.83], [-1.94, 7.75, 12.94], [-3.88, 9.69, 15.43], [-1.94, 7.75, 15.54], [-1.94, 7.75, 17.37], [-3.88, 7.75, 18.03], [-5.82, 5.82, 18.03], [-3.88, 9.69, 18.7], [-3.88, 9.69, 20.53], [-1.94, 7.75, 20.63], [-3.88, 9.69, 23.12], [-1.94, 7.75, 23.23], [-1.93, 7.78, 25.05], [-3.91, 7.81, 25.64], [-1.98, 9.73, 25.81], [-3.92, 9.67, 26.51], [-3.99, 9.64, 28.4], [-1.81, 7.67, 28.51], [0.01, 1.94, 7.72], [-5.81, 7.75, 7.87], [-5.81, 7.76, 9.69], [3.87, 3.88, 10.35], [1.93, 1.94, 10.35], [-0.0, 1.94, 11.01], [0.0, 1.94, 12.83], [-5.82, 7.75, 12.94], [0.0, 1.94, 15.43], [-5.82, 7.75, 15.54], [-5.82, 7.75, 17.37], [0.0, 0.0, 18.03], [1.94, 1.94, 18.03], [0.0, 1.94, 18.7], [0.0, 1.94, 20.53], [-5.82, 7.75, 20.63], [0.0, 1.94, 23.12], [-5.82, 7.75, 23.23], [-5.83, 7.75, 25.09], [-3.91, 11.59, 25.83], [1.9, 1.91, 25.83], [-0.03, 1.9, 26.51], [-0.06, 1.84, 28.4], [-5.72, 7.56, 28.37], [0.01, 5.82, 7.72], [1.94, 3.88, 7.87], [1.94, 3.88, 9.69], [-0.0, 3.88, 10.35], [1.93, 5.82, 10.35], [-0.0, 5.82, 11.01], [-0.0, 5.82, 12.83], [1.94, 3.88, 12.94], [-0.0, 5.82, 15.43], [1.94, 3.88, 15.54], [1.94, 3.88, 17.37], [0.0, 3.88, 18.03], [-1.94, 1.94, 18.03], [-0.0, 5.82, 18.7], [-0.0, 5.82, 20.53], [1.94, 3.88, 20.63], [-0.0, 5.82, 23.12], [1.94, 3.88, 23.23], [1.93, 3.86, 25.09], [0.03, 3.84, 25.81], [-1.88, 1.92, 25.64], [0.03, 5.86, 26.24], [0.07, 5.97, 27.97], [1.74, 3.97, 28.37], [-0.87, 6.13, 52.76], [-3.57, 4.95, 52.76], [1.86, 5.88, 52.64], [-3.82, 7.68, 52.64], [-0.04, 2.06, 51.45], [-3.76, 9.65, 51.45], [0.38, 5.97, 51.63], [-3.72, 6.19, 51.63], [0.05, 4.33, 50.84], [-5.37, 5.86, 50.84], [1.98, 2.21, 50.64], [-7.48, 7.8, 50.64], [0.13, 7.31, 50.4], [-2.39, 5.94, 50.4], [-1.52, 2.07, 50.02], [-3.75, 8.17, 50.02], [-5.78, 8.0, 49.08], [2.19, 3.91, 49.09], [-1.77, 4.03, 49.13], [-1.78, 7.92, 49.14], [-5.85, 6.0, 48.0], [0.2, 3.85, 48.0], [-3.64, 4.59, 47.87], [-1.22, 6.06, 47.88], [-5.5, 9.73, 47.71], [0.04, 0.32, 47.71], [-3.65, 7.48, 47.51], [1.69, 6.05, 47.5], [-4.05, 5.9, 46.73], [0.09, 5.65, 46.74], [-3.69, 10.04, 46.5], [0.34, 2.12, 46.5], [-5.41, 5.51, 45.57], [-0.32, 4.3, 45.57], [-2.76, 5.8, 45.48], [-0.01, 6.93, 45.48], [-6.75, 7.96, 45.04], [2.13, 2.94, 45.04], [-4.09, 8.25, 44.95], [-1.43, 1.7, 44.94], [-1.94, 7.59, 44.02], [-2.1, 3.88, 44.02], [-5.46, 7.85, 43.79], [2.03, 4.22, 43.79], [-5.86, 6.28, 43.01], [0.44, 3.83, 43.02], [-4.02, 4.05, 42.83], [-1.78, 5.67, 42.83], [-5.86, 9.15, 42.63], [3.34, 3.84, 42.64], [-3.64, 7.75, 42.54], [-1.95, 2.18, 42.54], [-0.08, 6.0, 41.42], [-3.69, 5.74, 41.42], [-3.74, 9.67, 41.42], [-0.04, 2.07, 41.42], [-0.14, 3.98, 40.3], [-1.82, 9.56, 40.29], [2.08, 2.59, 40.2], [-7.12, 7.89, 40.2], [-3.63, 3.81, 40.0], [-2.0, 6.06, 40.0], [2.08, 5.46, 39.83], [-4.21, 7.91, 39.81], [1.68, 3.88, 39.04], [-5.81, 7.51, 39.05], [-1.84, 4.14, 38.82], [-1.68, 7.85, 38.82], [0.32, 3.49, 37.88], [-2.34, 10.04, 37.88], [2.97, 3.78, 37.79], [-5.91, 8.79, 37.79], [-1.02, 5.93, 37.36], [-3.77, 4.8, 37.36], [-2.24, 2.35, 37.27], [-3.46, 7.43, 37.26], [-0.08, 1.69, 36.33], [-4.12, 9.61, 36.33], [0.27, 5.83, 36.1], [-3.87, 6.08, 36.1], [-0.1, 4.24, 35.32], [-5.47, 5.71, 35.33], [1.7, 2.01, 35.04], [-3.81, 11.39, 35.04], [-0.09, 7.19, 35.02], [-2.51, 5.73, 35.01], [-1.78, 1.83, 34.8], [-3.99, 7.91, 34.8], [-5.97, 7.85, 33.71], [2.03, 3.73, 33.71], [-1.87, 3.83, 33.81], [-1.99, 7.82, 33.82], [-2.15, 9.71, 32.65], [0.01, 3.67, 32.64], [-3.81, 4.55, 32.74], [-1.27, 5.88, 32.74], [-5.76, 9.47, 32.01], [3.65, 3.93, 32.01], [-3.75, 7.45, 31.96], [1.63, 5.94, 31.96], [-4.11, 5.75, 31.43], [-0.06, 5.58, 31.43], [-3.76, 9.71, 31.16], [0.02, 2.06, 31.16], [-5.45, 5.79, 30.19], [-0.02, 4.24, 30.19], [-2.67, 5.42, 30.48], [-0.39, 7.02, 30.48]], "relaxed_positions_A": [[-3.87, 5.82, 7.72], [-1.93, 3.88, 7.87], [-1.94, 3.88, 9.69], [-0.0, 7.76, 10.35], [-1.94, 5.82, 10.35], [-3.88, 5.82, 11.01], [-3.88, 5.82, 12.83], [-1.94, 3.88, 12.94], [-3.88, 5.82, 15.43], [-1.94, 3.88, 15.54], [-1.94, 3.88, 17.37], [-3.88, 3.88, 18.03], [-1.94, 5.82, 18.03], [-3.88, 5.82, 18.7], [-3.88, 5.82, 20.53], [-1.94, 3.88, 20.63], [-3.88, 5.82, 23.12], [-1.94, 3.88, 23.23], [-1.91, 3.88, 25.04], [-3.86, 3.9, 25.55], [-1.91, 5.83, 25.55], [-3.84, 5.83, 26.25], [-3.75, 5.85, 27.99], [-2.02, 4.02, 28.45], [-3.87, 9.7, 7.72], [-1.93, 7.75, 7.87], [-1.94, 7.76, 9.69], [-3.88, 7.76, 10.35], [-1.94, 9.7, 10.35], [-3.88, 9.69, 11.01], [-3.88, 9.69, 12.83], [-1.94, 7.75, 12.94], [-3.88, 9.69, 15.43], [-1.94, 7.75, 15.54], [-1.94, 7.75, 17.37], [-3.88, 7.75, 18.03], [-5.82, 5.82, 18.03], [-3.88, 9.69, 18.7], [-3.88, 9.69, 20.53], [-1.94, 7.75, 20.63], [-3.88, 9.69, 23.12], [-1.94, 7.75, 23.23], [-1.94, 7.78, 25.04], [-3.91, 7.81, 25.68], [-1.99, 9.72, 25.79], [-3.92, 9.67, 26.52], [-3.97, 9.64, 28.45], [-1.8, 7.68, 28.45], [0.01, 1.94, 7.72], [-5.81, 7.75, 7.87], [-5.81, 7.76, 9.69], [3.87, 3.88, 10.35], [1.93, 1.94, 10.35], [-0.0, 1.94, 11.01], [0.0, 1.94, 12.83], [-5.82, 7.75, 12.94], [0.0, 1.94, 15.43], [-5.82, 7.75, 15.54], [-5.82, 7.75, 17.37], [0.0, 0.0, 18.03], [1.94, 1.94, 18.03], [0.0, 1.94, 18.7], [0.0, 1.94, 20.53], [-5.82, 7.75, 20.63], [0.0, 1.94, 23.12], [-5.82, 7.75, 23.23], [-5.84, 7.75, 25.08], [-3.91, 11.6, 25.87], [1.9, 1.91, 25.87], [-0.02, 1.9, 26.52], [-0.06, 1.85, 28.45], [-5.72, 7.56, 28.29], [0.01, 5.82, 7.72], [1.94, 3.88, 7.87], [1.94, 3.88, 9.69], [-0.0, 3.88, 10.35], [1.93, 5.82, 10.35], [-0.0, 5.82, 11.01], [0.0, 5.82, 12.83], [1.94, 3.88, 12.94], [0.0, 5.82, 15.43], [1.94, 3.88, 15.54], [1.94, 3.88, 17.37], [0.0, 3.88, 18.03], [-1.94, 1.94, 18.03], [0.0, 5.82, 18.7], [0.0, 5.82, 20.53], [1.94, 3.88, 20.63], [0.0, 5.82, 23.12], [1.94, 3.88, 23.23], [1.93, 3.86, 25.08], [0.03, 3.83, 25.79], [-1.89, 1.91, 25.68], [0.02, 5.85, 26.25], [0.04, 5.95, 27.99], [1.74, 3.98, 28.29], [-0.87, 6.12, 52.68], [-3.57, 4.95, 52.69], [1.86, 5.88, 52.56], [-3.82, 7.67, 52.56], [-0.05, 2.06, 51.37], [-3.76, 9.64, 51.37], [0.38, 5.97, 51.55], [-3.72, 6.19, 51.55], [0.05, 4.32, 50.76], [-5.37, 5.86, 50.77], [1.98, 2.21, 50.56], [-7.49, 7.8, 50.56], [0.12, 7.31, 50.32], [-2.39, 5.94, 50.32], [-1.52, 2.07, 49.94], [-3.75, 8.17, 49.94], [-5.78, 8.0, 49.01], [2.19, 3.91, 49.01], [-1.77, 4.03, 49.05], [-1.78, 7.92, 49.06], [-5.85, 6.0, 47.92], [0.2, 3.85, 47.92], [-3.64, 4.59, 47.79], [-1.22, 6.06, 47.8], [-5.5, 9.73, 47.63], [0.04, 0.31, 47.63], [-3.65, 7.48, 47.43], [1.69, 6.05, 47.42], [-4.05, 5.9, 46.65], [0.09, 5.65, 46.66], [-3.69, 10.04, 46.42], [0.34, 2.12, 46.42], [-5.41, 5.51, 45.49], [-0.32, 4.3, 45.49], [-2.76, 5.8, 45.4], [-0.01, 6.93, 45.4], [-6.75, 7.95, 44.96], [2.13, 2.94, 44.96], [-4.09, 8.24, 44.87], [-1.44, 1.7, 44.87], [-1.94, 7.59, 43.94], [-2.1, 3.88, 43.94], [-5.46, 7.85, 43.71], [2.03, 4.22, 43.71], [-5.86, 6.27, 42.93], [0.44, 3.83, 42.94], [-4.02, 4.04, 42.75], [-1.78, 5.67, 42.75], [-5.86, 9.15, 42.56], [3.34, 3.84, 42.56], [-3.65, 7.75, 42.46], [-1.95, 2.18, 42.46], [-0.08, 6.0, 41.34], [-3.69, 5.73, 41.34], [-3.74, 9.66, 41.34], [-0.04, 2.07, 41.34], [-0.14, 3.98, 40.22], [-1.83, 9.56, 40.22], [2.08, 2.59, 40.13], [-7.12, 7.89, 40.12], [-3.63, 3.81, 39.93], [-2.0, 6.06, 39.93], [2.08, 5.46, 39.75], [-4.21, 7.9, 39.74], [1.68, 3.88, 38.96], [-5.81, 7.5, 38.97], [-1.84, 4.14, 38.74], [-1.68, 7.85, 38.74], [0.32, 3.49, 37.81], [-2.34, 10.03, 37.81], [2.97, 3.78, 37.71], [-5.91, 8.79, 37.72], [-1.02, 5.93, 37.28], [-3.77, 4.79, 37.28], [-2.24, 2.34, 37.19], [-3.46, 7.43, 37.18], [-0.08, 1.69, 36.26], [-4.12, 9.61, 36.25], [0.27, 5.83, 36.03], [-3.87, 6.08, 36.02], [-0.12, 4.23, 35.28], [-5.47, 5.69, 35.28], [1.71, 2.02, 35.0], [-3.8, 11.4, 35.0], [-0.1, 7.18, 34.95], [-2.52, 5.71, 34.95], [-1.79, 1.82, 34.75], [-4.0, 7.9, 34.75], [-5.97, 7.88, 33.6], [2.06, 3.72, 33.6], [-1.86, 3.81, 33.71], [-2.01, 7.83, 33.71], [-2.15, 9.73, 32.6], [0.04, 3.67, 32.6], [-3.83, 4.54, 32.7], [-1.28, 5.87, 32.7], [-5.73, 9.53, 31.98], [3.72, 3.97, 31.98], [-3.74, 7.48, 31.94], [1.67, 5.95, 31.94], [-4.1, 5.78, 31.4], [-0.04, 5.59, 31.4], [-3.75, 9.74, 31.03], [0.05, 2.07, 31.03], [-5.42, 5.81, 30.16], [-0.01, 4.27, 30.16], [-2.7, 5.44, 30.44], [-0.38, 6.99, 30.44]], "largest_force_eV_per_A": 0.046}, "run_times": ["structure search with the learned potential PET-MAD and D3 (204 atoms): 541 s on 16 vCPUs (AMD EPYC).", "r²SCAN+rVV10 potentials and edges of a bulk crystal in our DFT code, 2 runs (8 to 36 atoms): 14 to 29 s each on 16 vCPUs (AMD EPYC, Intel Xeon).", "HSE06 band edges of a bulk crystal in our DFT code (8 atoms): 4 s on 16 vCPUs (AMD EPYC).", "HSE06 band edges of a bulk crystal in our DFT code (36 atoms): 14 s on 60 vCPUs (AMD EPYC).", "r²SCAN+rVV10 relaxation of a slab in our DFT code, 3 runs (96 to 204 atoms): 155 to 771 s each on 16 vCPUs (AMD EPYC, Intel Xeon).", "r²SCAN+rVV10 single point of a slab in our DFT code, 3 runs (96 to 204 atoms): 56 to 265 s each on 16 vCPUs (Intel Xeon)."]}